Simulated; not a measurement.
{"series": "Adsorption of the compounds MCl5 on Ir(111), with a quarter layer of O in fcc hollows (2×2)", "what_changes": "the central atom M", "about": "These values are gathered from the members' own records, and the series may have further members that aren't given here. A pair of members is compared in the methods that have both. The methods disagree on it if two put it in opposite orders, each by more than any stated margin, and it's otherwise too close to tell if one is within that margin. Signs are counted likewise. A percentage is null where the mean size is within the margin. Agreement between methods doesn't show that they're right.", "quantities": [{"quantity": "adsorption energy, in eV", "methods_and_checks": ["Plane-wave PAW DFT, with one adsorbate in a periodic slab's cell. A learned potential proposed the poses, r²SCAN+rVV10 relaxed the best, and the other functionals took its lowest structure, which they relaxed again on metals and left as it was elsewhere, so another form may be lower in them. Each value is for the lowest structure found in which the adsorbate stays whole, counted from the clean slab and the free adsorbate, and is negative for binding. A member that reacted in every start, or in effect in its lowest structure, is missing. Reactions weren't searched for and no barrier was calculated, so a member with no remark on a lower product may be only metastable too. Members can also differ in their cell, as each one's coverage shows, and unlike surfaces in their slab's thickness and in how fully they're ended."], "members": [{"member": "NbCl5", "note": "1.0 per nm²; Nb bonded to the surface's O at 1.80 Å, with 1 Nb–Cl bond much stretched, with 2 Ir–O bonds of the slab opened; the search also met a lower product of a reaction, at -3.50 eV in r²SCAN+rVV10; its class is unchecked against measurements; its own record has a doubt", "r²SCAN+rVV10": -2.92, "rev-vdW-DF2": -2.55, "vdW-DF2": -2.0}, {"member": "MoCl5", "note": "1.0 per nm²; Mo bonded to the surface's O at 1.76 Å, with 2 Ir–O bonds of the slab opened; the search also met a lower product of a reaction, at -4.18 eV in r²SCAN+rVV10; its class is unchecked against measurements", "r²SCAN+rVV10": -3.32, "rev-vdW-DF2": -3.03, "vdW-DF2": -2.38}, {"member": "TaCl5", "note": "1.0 per nm²; Ta bonded to the surface's O at 1.81 Å, with 2 Ir–O bonds of the slab opened; the search also met a lower product of a reaction, at -3.54 eV in r²SCAN+rVV10; its class is unchecked against measurements", "r²SCAN+rVV10": -2.85, "rev-vdW-DF2": -2.48, "vdW-DF2": -1.92}, {"member": "WCl5", "note": "1.0 per nm²; W bonded to the surface's O at 1.76 Å, with 2 Ir–O bonds of the slab opened; its class is unchecked against measurements", "r²SCAN+rVV10": -3.48, "rev-vdW-DF2": -3.27, "vdW-DF2": -2.57}], "agreement": {"margin": 0.05, "all methods": {"on_each_member's_sign": {"agree": 4, "disagree": 0}, "on_each_pair's_order": {"agree": 6, "disagree": 0}}, "rev-vdW-DF2 against r²SCAN+rVV10": {"on_each_member's_sign": {"agree": 4, "disagree": 0}, "on_each_pair's_order": {"agree": 6, "disagree": 0}, "mean_difference": 0.31, "mean_absolute_difference_as_percent_of_the_mean_size": 9.9, "mean_absolute_difference_in_changes_between_members_as_percent_of_their_mean_size": 24.5}, "vdW-DF2 against r²SCAN+rVV10": {"on_each_member's_sign": {"agree": 4, "disagree": 0}, "on_each_pair's_order": {"agree": 6, "disagree": 0}, "mean_difference": 0.925, "mean_absolute_difference_as_percent_of_the_mean_size": 29.4, "mean_absolute_difference_in_changes_between_members_as_percent_of_their_mean_size": 4.4}}}]}